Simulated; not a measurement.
{"reaction": "SiCl3OCH3 + CH3OH → SiCl2(OCH3)2 + HCl", "what": "Protolysis in the gas: the CH3O of CH3OH takes the place of Cl on Si, and that leaves with its H.", "about": "One reaction of two uncharged molecules in the gas. The first is a precursor for atomic layer or chemical vapour deposition, a fragment of one or the product of its earlier exchanges, and the other a co-reactant, etchant, by-product or radical that it may meet. Such reactions run where doses overlap, and are only analogues of those on a surface. The reaction was listed by rule, so the same pair may react faster in another way, and its molecules may never have been made. Each is taken as a monomer, though some, such as BH3 and many of Al's, dimerise. Formulas show which atoms are joined, and no multiple bonds.", "method": {"program": "PySCF 2.15.1, in Gaussian basis sets with density fitting. Elements beyond Kr have scalar-relativistic core potentials, and lighter ones no relativity.", "search": "The learned potential OrbMol-v2 searched each molecule's shapes, conformers and spins. It sought the path from random guesses with the bonds half made, and by drawing the free molecules together, and followed each saddle down on both sides. Isomers of one complex are taken to interconvert freely.", "structures": "The lowest few forms of each molecule and the lowest path's saddles were relaxed in ωB97X-D3(BJ), in def2-TZVP with def2-SVP on C and H. So were that path's intermediates, and the reactants' complex and the deepest one where the potential binds them by over 34 kJ/mol, in one whole spin. That functional also gave the harmonic vibrations (by finite differences), the dipoles, the Mayer bond orders and the Hirshfeld charges, whose free atoms are spherical, spin-restricted Hartree–Fock ones.", "energies": "Single points on those structures in def2-TZVPD, with no counterpoise correction. ωB97M-V is the main method, and each molecule has the spin that is lowest in it. Open shells are unrestricted, and so is a singlet saddle, pair's complex or molecule with a partly filled d shell, where ωB97X-D3(BJ) finds that lower. Those states were tested for stability only in that functional, from which the others start. The d⁰ molecules of Cr, Ru and Os were tested too, unless a doubt says otherwise, but are taken as open shells only where all four functionals prefer that by 8 kJ/mol or more, since exact exchange favours it. Other singlet molecules are restricted and untested. r²SCAN has no exact exchange, and usually puts barriers too low. Spin–orbit coupling is left out, but for the levels of free O, OH and halogen atoms, which are from separate first-order PBE0 runs in our DFT code.", "CCSD(T)": "On restricted Hartree–Fock orbitals with a frozen core, in def2-TZVPP, plus MP2's change on going to def2-QZVPP. It isn't extrapolated to a complete basis. Transition metals' outer s and p shells, and the d shells of Ga to Br and In to I, are correlated in these valence bases with no counterpoise correction, which overbinds their saddles and complexes (by up to 26 kJ/mol, or 39%, in a few tests in MP2).", "thermal_terms": "Ideal gases at 1 bar, of rigid rotors with unscaled harmonic vibrations, each in one conformer. The entropy of modes under about 100 cm⁻¹ is damped by Grimme's formula. All the methods share these terms.", "rates": "Transition-state theory from the free reactants over each saddle, with Eckart's tunnelling. That is in series with their meeting, as hard spheres 5 Å across, and with the products' parting, by detailed balance with such a meeting (or for a single product, with its falling apart at kT/h). They're forward rates, in the limit of high pressure, with any complex in a steady state. An error of 10 kJ/mol changes one eightfold at 300 °C. The shared entropies' error can be tenfold too, and isn't in the spread."}, "known_errors": ["Against measurements on small molecules, ωB97M-V missed three of our five marks. Its reaction enthalpies are off by 7 kJ/mol on average (8%) in 27 cases with no transition metal, which passed, and by 20 (24%) in 14 with one, which missed. Its 16 rates of abstraction are off threefold on average, which passed. Its 12 other rates are off twentyfold, and their changes between like cases by 106%, which missed. The worst are its only two of transition metals: Ti(NMe2)4 with NH3 is ten million times too slow, for no known reason, and Fe(CO)4 with H2, which changes spin, 20,000 times too fast. Its 20 activation energies are off by 7 kJ/mol (42%), which missed. In that order CCSD(T), which lacks that Ti case, is off by 6%, 16%, elevenfold, eightfold and 21%. Four more cases have no calculated rate. Nearly all the rates are of silanes and germanes, and none is of Mo, W, Ru, Rh or Ir, nor of an exchange between centres, a silylation, an addition to an oxo or a transfer of O.", "In 47 random cases with a rate, most of them small, a separate search from other random starts gave one over ten times higher in 1 (2%), by 300,000 times, and over ten times lower in 2.", "DFT refines only the potential's lowest saddle for a stage, unless that fails. "], "molecules": {"SiCl3OCH3": {"spin": "singlet", "reacting_bonds": ["Si–Cl 2.03 Å, order 1.21"], "charges_e": ["Si +0.40"], "dipole_D": 2.01, "symmetry_number": 1}, "CH3OH": {"spin": "singlet", "reacting_bonds": ["H–O 0.96 Å, order 0.98"], "dipole_D": 1.78, "symmetry_number": 1}, "SiCl2(OCH3)2": {"spin": "singlet", "reacting_bonds": ["Si–O 1.61 Å, order 1.29"], "charges_e": ["Si +0.46"], "dipole_D": 0.12, "symmetry_number": 2}, "HCl": {"spin": "singlet", "reacting_bonds": ["H–Cl 1.28 Å, order 0.99"], "dipole_D": 1.26, "symmetry_number": 1}}, "reaction_enthalpy_at_298_K_kJ_mol": {"ωB97M-V": -28.0, "PW6B95-D3(BJ)": -25.3, "PBE0-D3(BJ)": -21.7, "r²SCAN-D4": -27.3, "CCSD(T)": -30.4, "range": "8.7 kJ/mol, 33% of their mean size", "signs": "agree"}, "of_which_zero_point_kJ_mol": -8.6, "reaction_entropy_at_298_K_J_mol_K": -25.7, "ωB97M-V_reaction_free_energy_at_1_bar_kJ_mol": {"100 °C": -18.0, "200 °C": -14.9, "300 °C": -11.8, "400 °C": -8.7}, "paths": [{"whole_spin": "singlet", "tries": 160, "path": "The lowest found. A lower one may exist.", "stages": [{"saddle_between": "the reactants' complex and the products' complex, by descents on the potential, whose saddle is like this one", "imaginary_mode_cm-1": "178i", "enthalpy_over_the_free_reactants_at_298_K_kJ_mol": {"ωB97M-V": 55.4, "PW6B95-D3(BJ)": 57.1, "PBE0-D3(BJ)": 55.4, "r²SCAN-D4": 50.8, "CCSD(T)": 61.0, "range": "10.2 kJ/mol, 18% of their mean size", "signs": "agree"}, "of_which_zero_point_kJ_mol": 3.1, "entropy_at_298_K_J_mol_K": -178.6, "parting": ["Si–Cl 2.56 Å, order 0.53", "H–O 1.04 Å, order 0.69"], "forming": ["Si–O 1.78 Å, order 0.80", "H–Cl 1.77 Å, order 0.31"], "charge_on_the_first_reactants_atoms_e": -0.25, "structure_Å": "C 0.00 0.00 0.00; H -1.03 0.31 -0.24; H 0.35 -0.75 -0.72; H 0.01 -0.43 1.01; O 0.89 1.11 -0.10; Si 1.28 2.27 0.93; Cl -1.09 2.14 1.91; Cl 3.03 2.90 0.00; Cl 1.98 1.84 2.79; C 1.19 5.12 1.27; H 1.65 4.97 2.25; H 1.94 5.37 0.52; H 0.40 5.88 1.31; O 0.54 3.88 0.85; H -0.36 3.65 1.32"}]}], "rates": {"°C": [100, 200, 300, 400], "log10_rate_constant_cm3_per_molecule_and_s": {"ωB97M-V": [-23.5, -21.8, -20.6, -19.7], "PW6B95-D3(BJ)": [-23.8, -21.9, -20.7, -19.8], "PBE0-D3(BJ)": [-23.5, -21.7, -20.6, -19.7], "r²SCAN-D4": [-22.9, -21.2, -20.1, -19.3], "CCSD(T)": [-24.3, -22.4, -21.1, -20.1], "range": [1.4, 1.2, 1.0, 0.8]}, "ωB97M-V_log10_chance_per_collision": [-14.2, -12.4, -11.3, -10.5], "ωB97M-V_limited_at_300_°C_by": "a saddle", "ωB97M-V_tunnelling_factor_at_the_highest_saddle": [1.0, 1.0, 1.0, 1.0]}, "run_times": ["search over shapes, conformers and spins, with the learned potential OrbMol-v2, 4 runs (2 to 13 atoms): 10 to 39 s each on 4 vCPUs (AMD EPYC).", "ωB97X-D3(BJ) relaxations and vibrations, and single points in four functionals, in PySCF, 2 runs (9 to 13 atoms): 214 to 560 s each on 8 vCPUs (AMD EPYC).", "ωB97X-D3(BJ) relaxations and vibrations, and single points in four functionals, in PySCF, 2 runs (2 to 6 atoms): 8 to 31 s each on 4 vCPUs (AMD EPYC).", "search for a reaction's path, with the learned potential OrbMol-v2, 2 runs (15 atoms): 418 to 479 s each on 16 vCPUs (AMD EPYC).", "ωB97X-D3(BJ) saddle search and vibrations, and single points in four functionals, in PySCF (15 atoms): 709 s on 8 vCPUs (AMD EPYC).", "CCSD(T) in a triple-zeta basis, and MP2 in that and a quadruple-zeta one, in PySCF (15 atoms): 2,063 s on 32 vCPUs (AMD EPYC).", "CCSD(T) in a triple-zeta basis, and MP2 in that and a quadruple-zeta one, in PySCF (9 atoms): 734 s on 8 vCPUs (Intel Xeon).", "CCSD(T) in a triple-zeta basis, and MP2 in that and a quadruple-zeta one, in PySCF, 2 runs (2 to 6 atoms): 4 to 21 s each on 4 vCPUs (AMD EPYC).", "CCSD(T) in a triple-zeta basis, and MP2 in that and a quadruple-zeta one, in PySCF (13 atoms): 1,202 s on 16 vCPUs (AMD EPYC)."]}